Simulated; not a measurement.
{"title": "A molecule parts over two of the surface's atoms (the etchant: HBr; the proton's relay: none; the surface: bare monoclinic ZrO₂(-111); the earlier steps: 2 × HBr on one Zr; the atoms to which its halves are drawn: Zr and O)", "sort": "a molecule parts over two of the surface's atoms", "series": [{"series": "A molecule parts over two of the surface's atoms (the etchant: HBr; the proton's relay: none; the earlier steps: 2 × HBr on one cation; the atoms to which its halves are drawn: a cation and O)", "what_changes": "the surface and its site", "here": "bare monoclinic ZrO₂(-111); Zr and O"}, {"series": "A molecule parts over two of the surface's atoms (the etchant: HBr; the proton's relay: none; the surface: bare monoclinic ZrO₂(-111); the atoms to which its halves are drawn: Zr and O; the earlier steps' gas: HBr)", "what_changes": "the number of earlier steps on that atom", "here": "2"}, {"series": "A molecule parts over two of the surface's atoms (the etchant: HX; the proton's relay: none; the surface: bare monoclinic ZrO₂(-111); the earlier steps: 2 × HX on one Zr; the atoms to which its halves are drawn: Zr and O)", "what_changes": "the halogen X", "here": "Br"}], "method": "The structures were to be converged with r²SCAN+rVV10 on a slab, in the DFT code, after any search for them with a learned potential.", "no_result": "The step wasn't searched, since the product of the earlier step *ZrBr + *O + HBr(g) → *ZrBr–Br + *O–H rearranged as it relaxed. ", "run_times": ["search for the lowest product with the learned potential PET-MAD and D3(BJ), 3 runs (110 to 112 atoms): 474 to 498 s each on 16 vCPUs (AMD EPYC).", "r²SCAN+rVV10 relaxation, with the learned potential PET-MAD choosing the steps, 6 runs (108 to 112 atoms): 46 to 103 s each on 16 vCPUs (AMD EPYC, AMD EPYC 9755).", "r²SCAN+rVV10 single point, with a search for lower electronic states, 6 runs (108 to 112 atoms): 80 to 291 s each on 16 vCPUs (AMD EPYC, Intel Xeon).", "r²SCAN+rVV10 relaxation of a molecule in the DFT code, with the learned potential PET-MAD choosing the steps (2 atoms): 13 s on 8 vCPUs (AMD EPYC).", "r²SCAN+rVV10 single point of a molecule in the DFT code, with a search for lower electronic states (2 atoms): 16 s on 8 vCPUs (AMD EPYC)."]}